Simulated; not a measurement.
{"material": "C2/m As₂Te₃(100) on P2₁ AsS₂(100)", "family": "junctions of semiconductors and insulators", "design": {"substrate": "AsS2", "film": "As2Te3", "fit": 1}, "method": "One abrupt interface between two stoichiometric slabs in vacuum, at 0 K, with the film strained to the substrate. Indices are on the axes of each space group's standard setting. Each crystal was relaxed beforehand in r²SCAN+rVV10 in VASP. The learned potential PET-MAD ranked its faces and endings, and with D3 chose the arrangement, and but for magnetic metals and some other magnets set the film's thinning and inner displacements and each slab's far face, which DFT holds as they are. r²SCAN+rVV10 in our DFT code (PAW, 480 eV, dipole correction) relaxed up to 6 Å on each side of the interface, and the same atoms of each slab alone, for up to three pairs of endings. The values are those of the pair with the highest work of separation less the cost of its two cuts, which is the potential's less what the bare slabs gain in DFT. Band edges are those of the unstrained bulk crystals in HSE06, plus any spin–orbit shift from r²SCAN in VASP, lined up by the atoms' potentials in each slab's middle, and followed to the interface along any field there.", "check_against_measurements": {"summary": "The valence offsets were compared with published measurements on 103 pairs, whatever face was measured, and the conduction offsets on 40, many of them derived from measured gaps. They were 0.91 and 0.93 eV off (root mean square). Half of the valence offsets were within 0.38 eV, but 19 missed by over 1 eV, and the worst by 3.9 eV. Sorted afterwards, those with a face that is said to be made neutral by a partly filled plane, or with a warning of a field, did no better than predicting no change, and those with a gap of over 6 eV were about 1.2 eV off. The work and the dipole are unchecked. About a fifth of the library was added after this comparison: most of its magnets, ordered alloys and semimetals, every crystal of over 24 atoms, and those with Pr, Nd or a noble gas.", "properties": {"valence offset": {"bar": "missed, with a mean error in a change of 0.92 eV, against a bar of 0.35 and 1.76 for predicting no change", "least_change_taken_as_resolved": "0.95 eV"}, "conduction offset": {"bar": "missed, with a mean error in a change of 0.70 eV, against a bar of 0.35 and 1.42 for predicting no change", "least_change_taken_as_resolved": "0.95 eV"}}}, "known_limit": "Our DFT code often warns that a k-mesh, which is shifted off Γ, lacks the crystal's symmetry. For 107 bulk crystals with that warning, the HSE06 gaps were within 0.1 eV of VASP's. Its effect on the slabs is untested.", "warnings": ["Spin–orbit coupling may close or invert As₂Te₃'s gap, which these edges don't allow for, so they may be out by a few tenths of an eV.", "Nothing tests how far the two crystals would react in time, or whether this interface could be grown. Other faces, endings or oxygen contents can give very different values."], "caution": "Some of these results are doubtful; see the notes after them.", "substrate": {"formula": "AsS2", "space_group": "P2_1", "lattice_lengths_A": [7.142, 9.996, 7.942], "face": "(100)", "cells_in_the_ending": 1, "outer_planes_before_relaxing": "As, S₂ at 1.5 Å, S₂ at 1.9 Å, AsS₂ at 2.3 Å", "on_the_relaxed_bare_face": "each element's outermost atom lies at a depth of 0.0 Å for As and 0.8 Å for S", "hse06_gap_eV": 2.05, "r2scan_rvv10_gap_without_spin_orbit_coupling_eV": 1.44, "spin_orbit_coupling_included": true, "bare_ionisation_energy_eV": 5.92, "bare_electron_affinity_eV": 3.87}, "film": {"formula": "As2Te3", "space_group": "C2/m", "lattice_lengths_A": [14.653, 4.022, 10.022], "face": "(100)", "cells_in_the_ending": 1, "outer_planes_before_relaxing": "Te, AsTe at 1.3 Å, AsTe at 2.6 Å", "on_the_relaxed_bare_face": "each element's outermost atom lies at a depth of 0.0 Å for Te and 1.2 Å for As", "note": "The lattice lengths are the unstrained crystal's, and the bare levels the strained film's.", "hse06_gap_eV": 0.67, "r2scan_rvv10_gap_without_spin_orbit_coupling_eV": 0.57, "spin_orbit_coupling_included": true, "bare_ionisation_energy_eV": 4.85, "bare_electron_affinity_eV": 4.19}, "fit": "2 cells of As₂Te₃(100) on 1 of AsS₂(100), with [010] along [001], in 79.4 Å² and 176 atoms; the film is strained by −0.3% and −1.3% in the plane and +0.8% along its normal", "values": {"valence_offset_eV": 0.95, "conduction_offset_eV": -0.44, "work_of_separation_J_per_m2": 0.31, "shortest_distance_across_A": 3.36, "interface_dipole_eV": -0.12, "alignment": "straddling (type I), with the lower conduction edge in As₂Te₃ and the higher valence edge in As₂Te₃"}, "standard_errors": {}, "definitions": {"valence_offset_eV": "The film's valence edge less the substrate's.", "conduction_offset_eV": "The film's conduction edge less the substrate's.", "work_of_separation_J_per_m2": "The energy to part the interface into two relaxed slabs, with the film still strained.", "shortest_distance_across_A": "The shortest distance between an atom of the substrate and one of the film.", "interface_dipole_eV": "How far joining raises the film's levels against the substrate's, from where a common vacuum level puts them."}, "search": ["the learned potential PET-MAD, with D3's dispersion, relaxed 32 placings, and has a work of separation of 0.32 J/m² for this one", "AsS₂ ends, before relaxing and in one cell of its face, in As, S₂ at 1.5 Å, S₂ at 1.9 Å, AsS₂ at 2.3 Å", "As₂Te₃ ends, before relaxing and in one cell of its face, in Te, AsTe at 1.3 Å, AsTe at 2.6 Å"], "other_endings": [], "bonding": "shortest distance across 3.36 Å (Te–As, the film's atom first); contacts within 1.17 times their covalent radii and 0.7 Å of both atoms' shortest: none", "structure": {"cell_A": [[7.942, 0.0, 0.0], [0.0, 9.996, 0.0], [0.0, 0.0, 71.68]], "symbols": "As S S S S S As S As S S As As S S As S As S S S S S As As S S S S S As S As S S As As S S As S As S S S S S As As S S S S S As S As S S As As S S As S As S S S S S As As S S S S S As S As S S As As S S As S As S S S S S As Te As Te As Te Te As Te As Te Te As Te As Te Te As Te As Te Te As Te As Te Te As Te As Te Te As Te As Te Te As Te As Te Te As Te As Te Te As Te As Te Te As Te As Te Te As Te As Te Te As Te As Te Te As Te As Te Te As Te As Te Te As Te As Te", "substrate_atoms": 96, "positions_from_the_learned_potential_A": [[3.02, 2.95, 7.36], [4.97, 2.15, 8.32], [1.28, 2.42, 8.78], [3.28, 5.03, 8.16], [6.81, 5.02, 8.51], [4.74, 0.19, 8.82], [6.96, 7.23, 9.0], [1.32, 0.41, 9.12], [4.92, 4.83, 9.81], [5.08, 7.08, 10.27], [0.79, 7.19, 10.46], [3.14, 0.03, 10.52], [0.93, 5.04, 11.06], [3.22, 2.14, 11.28], [6.78, 2.11, 11.29], [7.02, 9.88, 11.63], [2.78, 5.27, 12.42], [4.99, 2.12, 12.76], [7.2, 4.97, 12.69], [5.2, 9.89, 13.05], [0.87, 9.88, 13.05], [2.76, 7.08, 13.36], [7.15, 6.78, 13.6], [0.97, 2.05, 13.64], [1.08, 7.04, 14.97], [2.84, 1.79, 15.01], [7.23, 2.08, 15.24], [1.18, 4.88, 15.55], [4.8, 4.89, 15.56], [2.79, 9.94, 15.87], [5.02, 7.11, 15.9], [7.18, 0.23, 16.1], [2.98, 4.86, 16.99], [3.21, 7.08, 17.38], [6.79, 7.11, 17.39], [1.08, 9.95, 17.48], [6.91, 4.95, 17.98], [1.2, 2.11, 18.07], [4.78, 2.08, 18.08], [5.02, 9.86, 18.47], [0.81, 5.23, 19.36], [2.98, 2.12, 19.56], [5.21, 4.94, 19.59], [3.2, 9.89, 19.9], [6.82, 9.88, 19.91], [0.76, 7.08, 20.22], [5.16, 6.78, 20.45], [6.92, 2.05, 20.49], [7.02, 7.04, 21.82], [0.84, 1.79, 21.86], [5.23, 2.08, 22.1], [7.12, 4.88, 22.41], [2.8, 4.89, 22.42], [0.79, 9.94, 22.73], [3.02, 7.11, 22.76], [5.18, 0.23, 22.95], [0.98, 4.86, 23.85], [1.22, 7.08, 24.23], [4.79, 7.11, 24.25], [7.03, 9.95, 24.34], [4.91, 4.95, 24.83], [7.15, 2.11, 24.93], [2.78, 2.08, 24.94], [3.02, 9.86, 25.33], [6.76, 5.23, 26.22], [0.98, 2.12, 26.42], [3.21, 4.94, 26.45], [1.2, 9.89, 26.76], [4.82, 9.88, 26.77], [6.71, 7.08, 27.07], [3.16, 6.78, 27.31], [4.92, 2.05, 27.35], [5.02, 7.04, 28.68], [6.78, 1.79, 28.72], [3.23, 2.08, 28.96], [5.11, 4.9, 29.31], [0.78, 4.87, 29.33], [6.73, 9.94, 29.59], [1.01, 7.1, 29.62], [3.21, 0.24, 29.84], [6.91, 4.89, 30.73], [7.16, 7.12, 31.09], [2.79, 7.16, 31.1], [5.05, 0.02, 31.22], [2.83, 5.09, 31.94], [5.17, 2.19, 31.74], [0.9, 2.1, 31.82], [1.04, 9.86, 32.29], [4.63, 5.41, 33.37], [6.98, 2.27, 33.14], [1.22, 5.34, 33.63], [7.15, 0.07, 33.69], [2.81, 0.12, 33.76], [4.79, 7.4, 33.76], [1.02, 7.31, 34.08], [2.98, 8.2, 34.98], [1.01, 0.21, 64.32], [6.97, 1.61, 63.12], [2.99, 6.91, 62.88], [1.0, 8.59, 61.76], [1.0, 3.88, 61.45], [2.99, 0.49, 60.75], [6.96, 5.73, 60.4], [1.0, 7.41, 59.29], [1.01, 2.67, 59.12], [6.96, 4.03, 57.89], [3.0, 9.78, 56.91], [1.01, 1.15, 55.67], [1.01, 6.39, 55.49], [2.99, 8.07, 54.39], [2.99, 3.29, 54.1], [1.0, 9.94, 53.33], [1.01, 5.15, 53.04], [2.99, 6.82, 51.94], [2.99, 2.07, 51.76], [1.01, 3.44, 50.52], [1.01, 9.19, 49.54], [6.97, 0.56, 48.3], [2.99, 5.8, 48.13], [1.01, 7.48, 47.03], [1.01, 2.7, 46.74], [2.99, 9.35, 45.96], [6.97, 4.56, 45.67], [1.01, 6.23, 44.57], [1.01, 1.48, 44.39], [6.96, 2.85, 43.16], [3.0, 8.6, 42.18], [1.02, 9.98, 40.93], [1.01, 5.32, 40.88], [3.0, 6.9, 39.69], [3.0, 2.14, 39.44], [1.02, 8.74, 38.59], [1.0, 4.03, 38.39], [3.0, 5.62, 37.24], [2.99, 1.01, 37.06], [1.02, 2.5, 35.95], [4.98, 0.21, 64.32], [3.0, 1.61, 63.12], [6.96, 6.91, 62.88], [4.97, 8.59, 61.76], [4.97, 3.88, 61.45], [6.96, 0.49, 60.75], [2.99, 5.73, 60.4], [4.97, 7.41, 59.29], [4.98, 2.67, 59.12], [2.99, 4.03, 57.89], [6.97, 9.78, 56.91], [4.98, 1.15, 55.67], [4.98, 6.39, 55.49], [6.96, 8.07, 54.39], [6.97, 3.29, 54.1], [4.98, 9.94, 53.33], [4.98, 5.15, 53.04], [6.96, 6.82, 51.94], [6.97, 2.07, 51.76], [4.98, 3.44, 50.52], [4.98, 9.19, 49.54], [3.0, 0.56, 48.3], [6.96, 5.8, 48.13], [4.98, 7.48, 47.03], [4.98, 2.7, 46.74], [6.96, 9.35, 45.96], [2.99, 4.56, 45.67], [4.98, 6.23, 44.57], [4.98, 1.48, 44.39], [2.99, 2.85, 43.16], [6.97, 8.6, 42.18], [4.98, 9.98, 40.93], [4.99, 5.28, 40.85], [6.98, 6.91, 39.68], [6.97, 2.13, 39.42], [4.98, 8.76, 38.59], [5.0, 4.02, 38.39], [6.96, 5.67, 37.22], [6.99, 0.99, 37.05], [4.99, 2.42, 35.89]], "relaxed_positions_A": [[3.02, 2.95, 7.36], [4.97, 2.15, 8.32], [1.28, 2.42, 8.78], [3.28, 5.03, 8.16], [6.81, 5.02, 8.51], [4.74, 0.19, 8.82], [6.96, 7.23, 9.0], [1.32, 0.41, 9.12], [4.92, 4.83, 9.81], [5.08, 7.08, 10.27], [0.79, 7.19, 10.46], [3.14, 0.03, 10.52], [0.93, 5.04, 11.06], [3.22, 2.14, 11.28], [6.78, 2.11, 11.29], [7.02, 9.88, 11.63], [2.78, 5.27, 12.42], [4.99, 2.12, 12.76], [7.2, 4.97, 12.69], [5.2, 9.89, 13.05], [0.87, 9.88, 13.05], [2.76, 7.08, 13.36], [7.15, 6.78, 13.6], [0.97, 2.05, 13.64], [1.08, 7.04, 14.97], [2.84, 1.79, 15.01], [7.23, 2.08, 15.24], [1.18, 4.88, 15.55], [4.8, 4.89, 15.56], [2.79, 9.94, 15.87], [5.02, 7.11, 15.9], [7.18, 0.23, 16.1], [2.98, 4.86, 16.99], [3.21, 7.08, 17.38], [6.79, 7.11, 17.39], [1.08, 9.95, 17.48], [6.91, 4.95, 17.98], [1.2, 2.11, 18.07], [4.78, 2.08, 18.08], [5.02, 9.86, 18.47], [0.81, 5.23, 19.36], [2.98, 2.12, 19.56], [5.21, 4.94, 19.59], [3.2, 9.89, 19.9], [6.82, 9.88, 19.91], [0.76, 7.08, 20.22], [5.16, 6.78, 20.45], [6.92, 2.05, 20.49], [7.02, 7.04, 21.82], [0.84, 1.79, 21.86], [5.23, 2.08, 22.1], [7.12, 4.88, 22.41], [2.8, 4.89, 22.42], [0.79, 9.94, 22.73], [3.02, 7.11, 22.76], [5.18, 0.23, 22.95], [0.98, 4.86, 23.85], [1.22, 7.08, 24.23], [4.79, 7.11, 24.25], [7.03, 9.95, 24.34], [4.91, 4.95, 24.83], [7.15, 2.11, 24.93], [2.78, 2.08, 24.94], [3.02, 9.86, 25.33], [6.76, 5.23, 26.22], [0.98, 2.12, 26.42], [3.21, 4.94, 26.45], [1.2, 9.89, 26.76], [4.82, 9.88, 26.77], [6.71, 7.08, 27.07], [3.16, 6.78, 27.31], [4.92, 2.05, 27.35], [5.02, 7.04, 28.68], [6.78, 1.79, 28.72], [3.23, 2.08, 28.96], [5.11, 4.89, 29.31], [0.8, 4.89, 29.3], [6.73, 9.94, 29.61], [1.02, 7.12, 29.59], [3.19, 0.23, 29.84], [6.92, 4.89, 30.71], [7.16, 7.12, 31.06], [2.8, 7.15, 31.07], [5.04, 0.01, 31.23], [2.86, 5.07, 31.86], [5.14, 2.18, 31.76], [0.88, 2.1, 31.82], [1.04, 9.87, 32.27], [4.66, 5.38, 33.28], [6.96, 2.23, 33.18], [1.24, 5.29, 33.55], [7.13, 0.03, 33.67], [2.8, 0.1, 33.78], [4.8, 7.38, 33.68], [1.04, 7.27, 34.0], [2.99, 8.14, 34.95], [1.01, 0.21, 64.31], [6.97, 1.61, 63.11], [3.0, 6.91, 62.86], [1.01, 8.59, 61.74], [1.0, 3.89, 61.43], [2.99, 0.49, 60.73], [6.96, 5.73, 60.39], [1.01, 7.41, 59.27], [1.01, 2.67, 59.1], [6.97, 4.03, 57.87], [3.0, 9.78, 56.89], [1.01, 1.15, 55.65], [1.01, 6.39, 55.47], [2.99, 8.07, 54.37], [3.0, 3.29, 54.08], [1.01, 9.94, 53.31], [1.01, 5.15, 53.02], [3.0, 6.83, 51.92], [3.0, 2.08, 51.74], [1.01, 3.44, 50.5], [1.01, 9.19, 49.52], [6.97, 0.56, 48.28], [2.99, 5.8, 48.11], [1.01, 7.48, 47.01], [1.01, 2.7, 46.72], [2.99, 9.35, 45.95], [6.97, 4.56, 45.65], [1.01, 6.23, 44.55], [1.01, 1.49, 44.38], [6.97, 2.85, 43.14], [3.0, 8.6, 42.16], [1.02, 9.99, 40.92], [1.01, 5.32, 40.86], [2.99, 6.93, 39.68], [3.0, 2.16, 39.43], [1.01, 8.74, 38.59], [0.99, 4.02, 38.39], [3.0, 5.64, 37.24], [2.99, 1.01, 37.09], [1.02, 2.51, 35.95], [4.98, 0.21, 64.31], [3.0, 1.61, 63.11], [6.97, 6.91, 62.86], [4.98, 8.59, 61.74], [4.97, 3.89, 61.43], [6.96, 0.49, 60.73], [2.99, 5.73, 60.39], [4.98, 7.41, 59.27], [4.98, 2.67, 59.1], [3.0, 4.03, 57.87], [6.97, 9.78, 56.89], [4.98, 1.15, 55.65], [4.98, 6.39, 55.47], [6.97, 8.07, 54.37], [6.97, 3.29, 54.08], [4.98, 9.94, 53.31], [4.98, 5.15, 53.02], [6.97, 6.83, 51.92], [6.97, 2.08, 51.74], [4.98, 3.44, 50.5], [4.99, 9.19, 49.52], [3.0, 0.56, 48.28], [6.97, 5.8, 48.11], [4.98, 7.48, 47.01], [4.98, 2.7, 46.72], [6.96, 9.35, 45.95], [3.0, 4.56, 45.65], [4.98, 6.23, 44.55], [4.98, 1.49, 44.38], [3.0, 2.85, 43.14], [6.97, 8.6, 42.16], [4.98, 10.0, 40.91], [4.99, 5.28, 40.82], [6.98, 6.94, 39.69], [6.97, 2.17, 39.42], [4.98, 8.76, 38.58], [5.01, 4.03, 38.38], [6.97, 5.67, 37.22], [6.98, 1.0, 37.07], [4.98, 2.41, 35.88]], "largest_force_eV_per_A": 0.017}, "notes_on_the_results": {"warnings": ["The joined cell has rearranged, moving an atom of As in AsS₂ by 1.3 Å, and another search could end elsewhere."]}, "run_times": ["structure search with the learned potential PET-MAD and D3 (176 atoms): 586 s on 16 vCPUs (AMD EPYC).", "r²SCAN+rVV10 potentials and edges of a bulk crystal in our DFT code, 2 runs (10 to 24 atoms): 6 to 21 s each on 16 vCPUs (AMD EPYC, Intel Xeon).", "HSE06 band edges of a bulk crystal in our DFT code, 2 runs (10 to 24 atoms): 19 to 20 s each on 16 vCPUs (AMD EPYC).", "r²SCAN+rVV10 relaxation of a slab in our DFT code, 3 runs (80 to 176 atoms): 89 to 839 s each on 16 vCPUs (AMD EPYC, Intel Xeon).", "r²SCAN+rVV10 single point of a slab in our DFT code, 3 runs (80 to 176 atoms): 74 to 596 s each on 16 vCPUs (AMD EPYC, Intel Xeon)."]}